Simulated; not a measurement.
{"series": "Adsorption of HCl on AlN(0001)", "what_changes": "how the surface is ended", "about": "These values are gathered from the members' own records, and the series may have further members that aren't given here. A pair of members is compared in the methods that have both. The methods disagree on it if two put it in opposite orders, each by more than any stated margin, and it's otherwise too close to tell if one is within that margin. Signs are counted likewise. A percentage is null where the mean size is within the margin. Agreement between methods doesn't show that they're right.", "quantities": [{"quantity": "adsorption energy, in eV", "methods_and_checks": ["Plane-wave PAW DFT, with one adsorbate in a periodic slab's cell. A learned potential proposed the poses, r²SCAN+rVV10 relaxed the best, and the other functionals took its lowest structure, which they relaxed again on metals and left as it was elsewhere, so another form may be lower in them. Each value is for the lowest structure found in which the adsorbate stays whole, counted from the clean slab and the free adsorbate, and is negative for binding. A member that reacted in every start, or in effect in its lowest structure, is missing. Reactions weren't searched for and no barrier was calculated, so a member with no remark on a lower product may be only metastable too. Members can also differ in their cell, as each one's coverage shows, and unlike surfaces in their slab's thickness and in how fully they're ended."], "members": [{"member": "AlN(0001), with three F for every four top Al atoms", "note": "1.0 per nm²; Cl bonded to the surface's Al at 2.31 Å, hydrogen-bonded, with 2 Al–F bonds of the slab opened; the search also met a lower product of a reaction, at -1.34 eV in r²SCAN+rVV10; its class is unchecked against measurements", "r²SCAN+rVV10": -1.2, "rev-vdW-DF2": -0.98, "RPBE-D3": -0.92, "HSE06-D3": -1.19, "ωB97M-V": -1.02}, {"member": "AlN(0001), with NH₂ on three in four of the top Al atoms and NH₃ on the rest", "note": "1.0 per nm²; no bond to the surface; the search also met a lower product of a reaction, at -1.20 eV in r²SCAN+rVV10; its class is unchecked against measurements", "r²SCAN+rVV10": -0.16, "rev-vdW-DF2": -0.14, "RPBE-D3": -0.15, "HSE06-D3": -0.16, "ωB97M-V": -0.16}, {"member": "AlN(0001), with OH on three in four of the top Al atoms and H₂O on the rest", "note": "1.0 per nm²; hydrogen-bonded; counted from a metastable form of the clean slab; the search also met a lower product of a reaction, at -0.96 eV in r²SCAN+rVV10; its class is unchecked against measurements", "r²SCAN+rVV10": -0.22, "rev-vdW-DF2": -0.19, "RPBE-D3": -0.19, "HSE06-D3": -0.21, "ωB97M-V": -0.17}], "agreement": {"margin": 0.05, "all methods": {"on_each_member's_sign": {"agree": 3, "disagree": 0}, "on_each_pair's_order": {"agree": 2, "disagree": 0, "too_close_to_tell": 1}}, "rev-vdW-DF2 against r²SCAN+rVV10": {"on_each_member's_sign": {"agree": 3, "disagree": 0}, "on_each_pair's_order": {"agree": 2, "disagree": 0, "too_close_to_tell": 1}, "mean_difference": 0.09, "mean_absolute_difference_as_percent_of_the_mean_size": 17.1, "mean_absolute_difference_in_changes_between_members_as_percent_of_their_mean_size": 19.2}, "RPBE-D3 against r²SCAN+rVV10": {"on_each_member's_sign": {"agree": 3, "disagree": 0}, "on_each_pair's_order": {"agree": 2, "disagree": 0, "too_close_to_tell": 1}, "mean_difference": 0.107, "mean_absolute_difference_as_percent_of_the_mean_size": 20.3, "mean_absolute_difference_in_changes_between_members_as_percent_of_their_mean_size": 26.0}, "HSE06-D3 against r²SCAN+rVV10": {"on_each_member's_sign": {"agree": 3, "disagree": 0}, "on_each_pair's_order": {"agree": 2, "disagree": 0, "too_close_to_tell": 1}, "mean_difference": 0.00667, "mean_absolute_difference_as_percent_of_the_mean_size": 1.3, "mean_absolute_difference_in_changes_between_members_as_percent_of_their_mean_size": 1.0}, "ωB97M-V against r²SCAN+rVV10": {"on_each_member's_sign": {"agree": 3, "disagree": 0}, "on_each_pair's_order": {"agree": 2, "disagree": 0, "too_close_to_tell": 1}, "mean_difference": 0.0767, "mean_absolute_difference_as_percent_of_the_mean_size": 14.6, "mean_absolute_difference_in_changes_between_members_as_percent_of_their_mean_size": 17.3}}}]}